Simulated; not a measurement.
{"property": "local vibrational modes of a defect", "host": "α-quartz SiO₂", "formula": "SiO2", "defect": "Hf on a site of Si paired with an interstitial H", "symbol": "Hf_Si–H_i", "charge": "+1", "space_group_of_the_host": "P3_221", "series": ["Local modes of an interstitial H paired with another defect, in α-quartz SiO₂", "Local modes of Hf_Si–H_i in α-quartz SiO₂, by charge", "Local modes of Hf_Si–H_i(+1) across hosts"], "method": "Every value is calculated by DFT, and not measured, in the plane-wave PAW program VASP 6.6.1, and is in the meta-GGA r²SCAN unless it's under another method's name. The cell has 72 sites, on the lattice of r²SCAN in our DFT code, with one mean-value k-point, a cutoff of 500 eV and the PAW files H_GW, Hf_sv_GW, O_GW_new and Si. Its charge has a uniform background, and its forces no correction for that. Each run began with a rough one in PBEsol, from neutral atoms, whose mismatch in charge can set off a BRMIX warning there. The form and spin that it starts from were the lowest at this charge in HSE06, in a search of many sites, shapes and spins in our DFT code, on an earlier build, in which this charge is stable for some Fermi levels. That leaves out states whose carrier spreads into the host's bands. Such a search misses a lower form in about 4% of cases. r²SCAN relaxed that start, and moved the light atom (H#1) by ±0.02 Å along three axes. The other force constants began as the perfect supercell's in r²SCAN, with guessed springs for new bonds. Those that a local mode needs were then calculated, by further moves along it, until at least 95% of it lay along calculated moves. That analysis is by our own code. To compare methods, the screened hybrid HSE06 and the GGAs PBEsol and RPBE were each set to relax the defect in that cell, and to move it there along the highest of those modes, up to three (only the highest of a degenerate set), allowing for a small change in their shape. All keep that one lattice. Each method's own would change its values. A stretch's anharmonic levels solve Schrödinger's equation on r²SCAN's curve along that mode alone. That leaves out its coupling to bends, rotation and the neighbours' own motion, which matters most for H between two atoms or in a strong hydrogen bond. There is no dispersion term, spin–orbit coupling, temperature or zero-point expansion of the lattice.", "lab_check": "For modes of H, r²SCAN passed a check against 43 measured lines, mostly stretches, in Si, Ge, III–V and II–VI compounds and oxides. Taking the anharmonic fundamental where one is given, it was 3.3% off on average and 12% at worst, and its changes between defects in one host were 15% off, with the right sign in all 61 that were over 3%. Ten of those stretches have only a harmonic value, which was 5% too high on average. With the same anharmonic shifts, HSE06 was about 4% off (mostly too high), PBEsol 6% (mostly too low) and RPBE 3%. Over both H and heavier atoms, 45 isotope shifts were 4.6% off. Most of the measured lines were read in abstracts, reviews and tables, and no mode in a gap of the host's bands was among them.", "known_error": "In 95 defects in oxides, nitrides and other crystals with wide gaps, a cell of about twice this size changed local modes by 0.5% on average and 2.6% at most, but for one that relaxed otherwise. A 2×2×2 k-mesh changed those of about 120 defects by 0.2% on average and 3% at most. Harder PAW files at 950 eV changed 115 defects' modes by 0.5% on average and 7% at most. Moving every atom changed three defects' by at most 0.2%. A mode near a band's edge can count as local in one cell and not in another, and one can be missed if it's weakly localised, above all in a gap, or if it lies mostly on a displaced neighbour. Under 1,000 cm⁻¹ HSE06's values, which come from its forces, are now and then rough. ", "definitions": "A local mode here lies outside the perfect crystal's phonon bands (over 1% above their top, or in a gap and 2.5% clear of them), and has at least 30% of its kinetic energy on the light atoms and their neighbours. The defect's other atoms may have modes of their own, which are given apart, and only where they were calculated and lie over 2% above the bands. The point group is that of the atoms within about 3 Å of the defect, to 0.05 Å. Modes that it makes degenerate are given as one, at their mean, since the cell's shape and its k-points can split them, and can lower the point group too. Wavenumbers are harmonic unless they're called anharmonic, and are for each element's commonest isotope. Whether a mode shows in infrared absorption or Raman scattering isn't calculated. A light atom's force constants and own wavenumbers are with every other atom held, along its three principal axes, and aren't lines of a spectrum. Its quartiles are those of the wavenumbers among which its kinetic energy along that axis is shared once all atoms move. Inside the host's bands these are rough, since they rest mostly on the perfect crystal's force constants, and are no sharp lines. A small v is a vacancy.", "notes": ["The partly guessed force constants suggest a further mode above the host's bands, on the defect's other atoms. It wasn't calculated, and may be false."], "structure_in_r²SCAN": {"shape": "One Hf lies on a 4-fold site of Si, with 4 O at 1.89 to 2.09 Å. One H lies between the sites, with 1 O at 0.99 Å. Those two atoms are 2.67 Å apart.", "point_group": "C1", "atoms_Å": {"H#1": "0.000 0.000 0.000", "O#2": "-0.848 -0.509 0.094", "Hf#3": "-2.370 0.050 -1.219", "O#4": "1.580 1.005 -0.423"}, "largest_force_left_eV/Å": 0.01}, "electrons_in_r²SCAN": {"net_spin_μB": 0, "least_gap_within_one_spin_at_the_k_point_eV": 6.16, "energies_of_other_net_spins_above_it_unrelaxed_eV": {"2 μB": 6.38}}, "top_of_the_host's_phonon_bands_in_r²SCAN": "1226 cm⁻¹, from the force constants of a perfect cell of 144 sites. Those lack the long-range field of the longest longitudinal optical waves, which may lie higher, or in a gap. Without that field a gap among the optical bands can also close, and a mode in it then isn't listed.", "local_modes": [{"r²SCAN_wavenumber_cm⁻¹": 3248, "degeneracy": 1, "lies": "165% above the host's phonon bands", "motion": "It mainly stretches O#2–H#1.", "shares_of_its_kinetic_energy": {"H#1": 0.94, "O#2": 0.06}, "moves_for_a_longest_of_1": {"H#1": "0.85 0.52 -0.08", "O#2": "-0.05 -0.03 0.01"}, "changes_of_bonds_with_those_moves": {"H#1–O#2": 1.06}, "direction_of_H#1's_move": "86° from the c axis", "isotopes_in_r²SCAN": [{"change": "D in place of H at H#1", "wavenumber_cm⁻¹": 2368, "shift_cm⁻¹": -879.7, "ratio_of_H's_to_D's": 1.371}, {"change": "¹⁸O in place of ¹⁶O at O#2", "wavenumber_cm⁻¹": 3237, "shift_cm⁻¹": -10.9}], "anharmonic_in_r²SCAN": {"fundamental_cm⁻¹": "not given, as the stretch pulls on the neighbours too hard for one coordinate to describe it, which makes its harmonic value rough too", "change_in_O#2–H#1_in_Å_and_energy_in_eV": ["-0.266 2.843", "-0.133 0.469", "0.000 0.000", "0.133 0.230", "0.266 0.646", "0.399 1.014", "0.532 1.243", "0.665 1.316"]}, "by_method_cm⁻¹": {"r²SCAN": 3248, "HSE06": 3297, "PBEsol": 2781, "RPBE": 3203}, "methods'_range_as_%_of_their_mean": 16.5}], "light_atoms_in_r²SCAN": [{"atom": "H#1", "neighbours_Å": {"O#2": 0.994}, "nearest_N_O_or_F_that_it_faces": "O#4, at 1.92 Å from it and 2.91 Å from O#2, with an angle of 173° at the H", "principal_axes": [{"axis": "-0.85 -0.52 0.08", "force_constant_eV/Å²": 36.7, "own_wavenumber_cm⁻¹": 3148, "quartiles_cm⁻¹": [3250, 3250, 3250]}, {"axis": "-0.50 0.75 -0.44", "force_constant_eV/Å²": 4.85, "own_wavenumber_cm⁻¹": 1143, "quartiles_cm⁻¹": [1160, 1190, 1200]}, {"axis": "-0.17 0.41 0.90", "force_constant_eV/Å²": 1.54, "own_wavenumber_cm⁻¹": 644, "quartiles_cm⁻¹": [640, 660, 660]}], "harmonic_zero_point_energy_saved_by_D_meV": 87}], "bonds_by_method_Å": {"H#1–O#2": {"r²SCAN": 0.994, "HSE06": 0.99, "PBEsol": 1.027, "RPBE": 0.998}, "H#1···O#4": {"r²SCAN": 1.92, "HSE06": 1.895, "PBEsol": 1.715, "RPBE": 1.931}}, "host_crystal": {"primitive_cell_Å": ["4.9192 0.0000 0.0000", "-2.4596 4.2602 0.0000", "0.0000 0.0000 5.4160"], "supercell_matrices": {"72 sites": [[-1, -2, -1], [1, 2, -1], [2, 0, -1]]}}, "run_times": ["r²SCAN relaxation, force constants and local modes, in VASP, in the small cell (73 atoms): 1,802 s on 16 vCPUs (AMD EPYC).", "HSE06 relaxation and displacements, in VASP, in the small cell (73 atoms): 2,469 s on 16 vCPUs (AMD EPYC).", "PBEsol relaxation and displacements, in VASP, in the small cell (73 atoms): 470 s on 16 vCPUs (AMD EPYC).", "RPBE relaxation and displacements, in VASP, in the small cell (73 atoms): 327 s on 16 vCPUs (AMD EPYC).", "r²SCAN single point at another spin, in VASP, in the small cell (73 atoms): 165 s on 16 vCPUs (Intel Xeon)."]}